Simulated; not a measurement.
{"formula": "MnTa2Se5", "space_group": "Cmcm", "property": "magnetic ground state among collinear orders", "method": {"name": "r²SCAN+rVV10", "program": "dft", "known_error": "On metals of V to Ni other than oxides and halides in our tests, it told rightly whether a magnet has a net moment or is an antiferromagnet in 82 of 96, made strong magnets' net moments 14% too large on average, and gave moments to 13 of 22 that have no magnetic order. Its competing phases and elements may have used any of our builds. Put on one zero, their energies agreed within 0.13 meV per atom in nine of ten, but about one magnetic run in fifty ended in another state."}, "notes": ["The moments are spins alone, and a site's is that within a sphere whose radius is about 0.4 of its atom's shortest bond.", "The values with spin–orbit coupling rest on a further run, with no atom moved and the spins started along c. All the others leave it out.", "Moments that are too large can reverse the polarisation's sign, as they do in iron.", "In our tests, without rVV10, r²SCAN made most magnetic metals' net moments too large, a few by over half. A weak moment can be several times too large, and even a large one may not be real.", "Without a U, r²SCAN+rVV10 can turn an insulating sulfide or selenide with moments into a metal, as r²SCAN did GaV₄S₈ in our tests, though most such metals had no gap in HSE06 either."], "caution": "Some of these results are doubtful; see the notes after them.", "structure": {"cell": {"a": 3.566, "b": 13.36, "c": 15.554}, "sites": [["Mn", "4c", 0, 0.1763, 0.25], ["Ta", "8f", 0, 0.2835, 0.5894], ["Se", "4c", 0, 0.8015, 0.25], ["Se", "8f", 0, 0.0784, 0.1219], ["Se", "8f", 0, 0.3549, 0.0629]], "relaxed_in": "r²SCAN+rVV10", "starting_structure": "a guess, made by putting other elements into another crystal's structure, and relaxing or resizing it with learned potentials"}, "values": {"magnetic_order": "ferrimagnetic", "kind_of_order_is_decided_in_this_method": true, "net_moment_μB_per_formula_unit": 3.15, "magnetisation_T": 0.2, "site_moments_μB": {"Mn": 3.61, "Ta": -0.28}, "spin_polarisation_at_fermi_level_percent": -51, "with_spin_orbit": {"sizes_of_spin_moments_μB": {"Mn": 3.61, "Ta": 0.3}, "net_spin_moment_μB_per_formula_unit": 3.08}, "without_it_on_the_same_k_points": {"sizes_of_spin_moments_μB": {"Mn": 3.61, "Ta": 0.3}, "net_spin_moment_μB_per_formula_unit": 3.06}, "list_of_orders": [{"order": "parallel spins on Mn with Ta opposed", "energy_meV_per_magnetic_atom": 0}, {"order": "spins opposed in none of the Mn–Mn pairs at 3.57 Å, all at 6.92 Å and none at 8.22 Å", "energy_meV_per_magnetic_atom": 5.3}, {"order": "spins opposed in all of the Mn–Mn pairs at 3.57 Å, half at 6.92 Å and half at 8.22 Å", "energy_meV_per_magnetic_atom": 39}, {"order": "spins opposed in half of the Mn–Mn pairs at 3.57 Å, 1/4 at 6.92 Å and 1/4 at 8.22 Å", "energy_meV_per_magnetic_atom": 70}]}, "ground_state": {"method": "r²SCAN+rVV10", "program": "dft", "energy_above_hull_meV_per_atom": 117}, "notes_on_the_results": {"notes": ["By their coarse meshes of k-points, the list's energies can be several meV off.", "The polarisation is averaged over about 0.1 eV, and is negative since it favours the minority spin.", "This is the lowest state found from nine collinear starts. The list's distances and energies, per Mn, are from rougher runs with fewer k-points, on the structure relaxed from parallel spins. With the two compared states relaxed and with the full k-points, the best other state whose large spins aren't parallel lies 7.1 meV per Mn higher. The list leaves out further states, from +73 up."]}}